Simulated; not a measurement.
{"formula": "Hf5MnSn2", "space_group": "I4/mcm", "property": "plasma frequency and Fermi velocity", "method": {"name": "r²SCAN", "program": "The DFT code and BoltzTraP2 26.3.1", "known_error": "In our tests on 28 metals, its plasma frequencies missed the measured ones by 13% in the median and were mostly too high, most of all in the magnets Fe and FeSn, at 1.7 and 2.6 times the measured."}, "notes": ["BoltzTraP2 interpolated the bands from 210 irreducible k-points. The sums over the Fermi surface are at 300 K, without spin–orbit coupling. The plasma frequency is Drude's, unscreened. All electrons are taken to have one mean free path λ, which isn't calculated. Correlations that make electrons heavier are left out.", "These are the figures of the magnetic order that is given, and can change much with that order.", "The remaining notes are on the crystal's structure and ground state.", "r²SCAN can give a metal moments that are too large, or that the real one lacks, and can choose the wrong order."], "caution": "The crystal's structure or ground state is in some doubt; see the notes after the results.", "values": {"plasma_frequency_eV": 2.82, "rms_fermi_velocity_1e5_m_per_s": 3.33, "resistivity_times_mean_free_path_1e-16_ohm_m2": 23.4, "lowest_plasma_frequency_eV": 1.89, "highest_plasma_frequency_eV": 4.09, "resistivity_times_mean_free_path_along_best_axis_1e-16_ohm_m2": 12.0, "resistivity_times_mean_free_path_along_worst_axis_1e-16_ohm_m2": 44.8, "spin_polarisation_of_current_percent": -53}, "structure": {"cell": {"a": 11.051, "c": 5.482}, "sites": [["Hf", "4b", 0, 0.5, 0.25], ["Hf", "16k", 0.0732, 0.2022, 0], ["Mn", "4a", 0, 0, 0.25], ["Sn", "8h", 0.1636, 0.6636, 0]], "relaxed_in": "r²SCAN", "starting_structure": "a guess, made by putting other elements into another crystal's structure, and relaxing or resizing it with learned potentials"}, "ground_state": {"method": "r²SCAN", "program": "dft", "energy_above_hull_meV_per_atom": 0, "magnetic_order": "ferrimagnetic", "kind_of_order_is_decided_in_this_method": false}, "notes_on_the_results": {"notes": ["The plasma frequency is 1.89 eV in the ab plane and 4.09 along c, with a root mean square of 2.82.", "The resistivity times λ is 44.8 × 10⁻¹⁶ Ω m² in the ab plane and 12.0 along c, with a harmonic mean of 23.4.", "The mean plasma frequency is 1.37 eV for the majority spin and 2.47 eV for the minority spin, which add in squares. In these sums the two spins have 0.35 and 0.23 states per eV and atom, with root-mean-square velocities of 2.08 and 4.60 × 10⁵ m/s. With one relaxation time, the current's spin polarisation is 53%, in favour of the minority spin.", "The remaining notes are on the crystal's structure and ground state.", "The magnetic order is undecided, since the lowest states are too close to rank with confidence."]}, "run_times": {"this_property": ["r²SCAN single point with band energies, 5 runs (16 atoms, 320 k-points, spin-polarised): from 81 s (bands at 42 k-points) to 3.8 min (bands at 320 k-points) on 16 vCPUs (Intel Xeon), summing to 14 min.", "BoltzTraP2, band interpolation and Boltzmann transport, 3 runs (16 atoms, 18 bands): from 4 s (42 irreducible k-points) to 4 s (210 irreducible k-points) on 4 vCPUs (Intel Xeon), summing to 12 s.", "Together these used 3.6 vCPU-hours."]}}